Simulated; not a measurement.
{"series": "Ordered monolayers: R = dodecyl; hydroxylated monoclinic HfO₂(-111), with 2.3 terminal OH and 2.3 bridging OH per nm²; 2.29 molecules per nm²", "what_changes": "the head", "about": "These values are gathered from the members' own records, and the series may have further members that aren't given here. A pair of members is compared in the methods that have both. The methods disagree on it if two put it in opposite orders, each by more than any stated margin, and it's otherwise too close to tell if one is within that margin. Signs are counted likewise. A percentage is null where the mean size is within the margin. Agreement between methods doesn't show that they're right.", "quantities": [{"quantity": "the energy of the equation, per molecule, in eV", "methods_and_checks": ["Plane-wave PAW DFT in VASP 6.6.1, at 0 K with no vibrations. rev-vdW-DF2 relaxed the structures, and r²SCAN+rVV10, optB88-vdW and BEEF-vdW are single points on those. These calculations missed our marks against measured monolayers, as their changes of work function are off by 69 to 87%, mostly too negative, and their energies are unchecked. A second, harder search of 55 random layers found a packing over 0.1 eV lower for 3 of them, by up to 0.3 eV (16%). It moved their changes of work function, which depend strongly on the packing, by about 0.14 eV (12%) on average, and by up to 1.6 eV."], "members": [{"member": "O–H* + R–Si(OH)₃ → O–Si(OH)₂R* + H₂O", "note": "Protons moved as it relaxed. In each cell the molecules have given 1 to the face, where by the equation they give none. The values are of the relaxed structure. Protons have made water of 1 of the face's own O in each cell, which stays in the layer. One of the face's O has moved by 1.3 Å under the layer, and the values include that change of the face.", "rev-vdW-DF2": -2.47, "r²SCAN+rVV10": -2.63, "optB88-vdW": -2.93, "BEEF-vdW": -1.97}, {"member": "O–H* + R–SiMe₂(NMe₂) → O–SiMe₂R* + HNMe₂", "rev-vdW-DF2": -1.81, "r²SCAN+rVV10": -1.92, "optB88-vdW": -2.33, "BEEF-vdW": -1.62}], "agreement": {"margin": 0.1, "all methods": {"on_each_member's_sign": {"agree": 2, "disagree": 0}, "on_each_pair's_order": {"agree": 1, "disagree": 0}}, "r²SCAN+rVV10 against rev-vdW-DF2": {"on_each_member's_sign": {"agree": 2, "disagree": 0}, "on_each_pair's_order": {"agree": 1, "disagree": 0}, "mean_difference": -0.135, "mean_absolute_difference_as_percent_of_the_mean_size": 6.3, "mean_absolute_difference_in_changes_between_members_as_percent_of_their_mean_size": 7.6}, "optB88-vdW against rev-vdW-DF2": {"on_each_member's_sign": {"agree": 2, "disagree": 0}, "on_each_pair's_order": {"agree": 1, "disagree": 0}, "mean_difference": -0.49, "mean_absolute_difference_as_percent_of_the_mean_size": 22.9, "mean_absolute_difference_in_changes_between_members_as_percent_of_their_mean_size": 9.1}, "BEEF-vdW against rev-vdW-DF2": {"on_each_member's_sign": {"agree": 2, "disagree": 0}, "on_each_pair's_order": {"agree": 1, "disagree": 0}, "mean_difference": 0.345, "mean_absolute_difference_as_percent_of_the_mean_size": 16.1, "mean_absolute_difference_in_changes_between_members_as_percent_of_their_mean_size": 47.0}}}, {"quantity": "the change of work function, in eV", "methods_and_checks": ["Plane-wave PAW DFT in VASP 6.6.1, at 0 K with no vibrations. rev-vdW-DF2 relaxed the structures, and r²SCAN+rVV10, optB88-vdW and BEEF-vdW are single points on those. These calculations missed our marks against measured monolayers, as their changes of work function are off by 69 to 87%, mostly too negative, and their energies are unchecked. A second, harder search of 55 random layers found a packing over 0.1 eV lower for 3 of them, by up to 0.3 eV (16%). It moved their changes of work function, which depend strongly on the packing, by about 0.14 eV (12%) on average, and by up to 1.6 eV."], "members": [{"member": "O–H* + R–Si(OH)₃ → O–Si(OH)₂R* + H₂O", "note": "Protons moved as it relaxed. In each cell the molecules have given 1 to the face, where by the equation they give none. The values are of the relaxed structure. Protons have made water of 1 of the face's own O in each cell, which stays in the layer. One of the face's O has moved by 1.3 Å under the layer, and the values include that change of the face.", "rev-vdW-DF2": -1.33, "r²SCAN+rVV10": -1.32, "optB88-vdW": -1.33, "BEEF-vdW": -1.3}, {"member": "O–H* + R–SiMe₂(NMe₂) → O–SiMe₂R* + HNMe₂", "rev-vdW-DF2": -0.39, "r²SCAN+rVV10": -0.37, "optB88-vdW": -0.38, "BEEF-vdW": -0.36}], "agreement": {"margin": 0.3, "all methods": {"on_each_member's_sign": {"agree": 2, "disagree": 0}, "on_each_pair's_order": {"agree": 1, "disagree": 0}}, "r²SCAN+rVV10 against rev-vdW-DF2": {"on_each_member's_sign": {"agree": 2, "disagree": 0}, "on_each_pair's_order": {"agree": 1, "disagree": 0}, "mean_difference": 0.015, "mean_absolute_difference_as_percent_of_the_mean_size": 1.7, "mean_absolute_difference_in_changes_between_members_as_percent_of_their_mean_size": 1.1}, "optB88-vdW against rev-vdW-DF2": {"on_each_member's_sign": {"agree": 2, "disagree": 0}, "on_each_pair's_order": {"agree": 1, "disagree": 0}, "mean_difference": 0.005, "mean_absolute_difference_as_percent_of_the_mean_size": 0.6, "mean_absolute_difference_in_changes_between_members_as_percent_of_their_mean_size": 1.1}, "BEEF-vdW against rev-vdW-DF2": {"on_each_member's_sign": {"agree": 2, "disagree": 0}, "on_each_pair's_order": {"agree": 1, "disagree": 0}, "mean_difference": 0.03, "mean_absolute_difference_as_percent_of_the_mean_size": 3.5, "mean_absolute_difference_in_changes_between_members_as_percent_of_their_mean_size": 0.0}}}]}